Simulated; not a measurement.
{"material": "P-3m1 Sb₂Te(0001) on R-3m MgAl₂Se₄(0001)", "family": "metals on semiconductors and insulators", "design": {"substrate": "MgAl2Se4", "film": "Sb2Te", "fit": 1}, "method": "One abrupt interface between two stoichiometric slabs in vacuum, at 0 K, with the film strained to the substrate. Indices are on the axes of each space group's standard setting. Each crystal was relaxed beforehand in r²SCAN+rVV10 in VASP. The learned potential PET-MAD ranked its faces and endings, and with D3 chose the arrangement, and but for magnetic metals and some other magnets set the film's thinning and inner displacements and each slab's far face, which DFT holds as they are. r²SCAN+rVV10 in our DFT code (PAW, 480 eV, dipole correction) relaxed up to 6 Å on each side of the interface, and the same atoms of each slab alone, for up to three pairs of endings. The values are those of the pair with the highest work of separation less the cost of its two cuts, which is the potential's less what the bare slabs gain in DFT. Band edges are those of the unstrained bulk crystals in HSE06, plus any spin–orbit shift from r²SCAN in VASP, lined up by the atoms' potentials in each slab's middle, and followed to the interface along any field there.", "check_against_measurements": {"summary": "The barriers were compared with published measurements on 249 pairs, whatever face was measured and with a pair's two barriers related by its measured gap, and were 0.45 eV off for electrons and 0.53 for holes (root mean square), with the largest misses on wide gaps. Their differences between two substrates under one metal beat predicting none, though for electrons only narrowly without the gaps of over 5 eV, but those between two metals on one substrate didn't: they were 0.44 eV off against 0.38, though 70% of those measured at 0.2 eV or more had the right sign. The works were compared with those of 62 pairs, mostly from liquid drops on ceramics or glass and then raised by 28% (the median by which the solid metals' calculated surface energies exceed their liquids' measured surface tensions), and were 0.76 J/m² too high on average, most of all on nitrides, SiC and diamond, and their differences were worse than predicting none (1.04 against 0.54 J/m²). The dipole is unchecked. Where two metals' barriers were calculated to differ by 0.65 eV or more, the measured difference was typically a third of that, so a ranking of metals is the calculation's, and may not hold in real contacts. The 25 electron barriers that were calculated at 0.6 eV or less, with 1.5 eV or more for holes, were 0.5 eV too low on average. About a fifth of the library was added after this comparison: most of its magnets, ordered alloys and semimetals, every crystal of over 24 atoms, and those with Pr, Nd or a noble gas. Eleven electron barriers with those metals, seven of them Cr's, were then 0.77 eV off, or 0.43 without Cr on BN, which was 2.2 eV too low. Three more were stopped unfinished.", "properties": {"electron barrier": {"bar": "missed, with an error in a change of substrate of 0.63 eV, against a bar of 0.40 and 1.31 for predicting no change", "least_change_taken_as_resolved": "0.65 eV"}, "hole barrier": {"bar": "missed, with an error in a change of substrate of 0.80 eV, against a bar of 0.40 and 1.71 for predicting no change", "least_change_taken_as_resolved": "0.8 eV"}}, "failed": {"a barrier's change between two metals on one substrate": "an error of 0.44 eV, against a bar of 0.40 and 0.38 for predicting no change", "work of separation": "an error in a change of 1.04 J/m², against a bar of 0.45 and 0.54 for predicting no change"}}, "known_limit": "Against measurements of liquid metals on crystals with a gap, this method's works of separation did worse than predicting no change. They are those of ideal, clean faces, and can be many times the measured ones, above all on diamond, SiC and nitrides. Our DFT code often warns that a k-mesh, which is shifted off Γ, lacks the crystal's symmetry. For 107 bulk crystals with that warning, the HSE06 gaps were within 0.1 eV of VASP's. Its effect on the slabs is untested.", "warnings": ["Nothing tests how far the two crystals would react in time, or whether this interface could be grown. Other faces, endings or oxygen contents can give very different values."], "caution": "Some of these results are doubtful; see the notes after them.", "substrate": {"formula": "MgAl2Se4", "space_group": "R-3m", "lattice_lengths_A": [3.874, 3.874, 38.571], "face": "(0001)", "cells_in_the_ending": 1, "outer_planes_before_relaxing": "Se, Al at 1.1 Å", "on_the_relaxed_bare_face": "each element's outermost atom lies at a depth of 0.0 Å for Se, 1.1 Å for Al and 4.8 Å for Mg", "hse06_gap_eV": 1.96, "r2scan_rvv10_gap_without_spin_orbit_coupling_eV": 1.75, "spin_orbit_coupling_included": true, "bare_ionisation_energy_eV": 5.38, "bare_electron_affinity_eV": 3.42}, "film": {"formula": "Sb2Te", "space_group": "P-3m1", "lattice_lengths_A": [4.316, 4.316, 17.768], "face": "(0001)", "cells_in_the_ending": 1, "outer_planes_before_relaxing": "Te, Sb at 1.7 Å", "on_the_relaxed_bare_face": "each element's outermost atom lies at a depth of 0.0 Å for Te and 1.6 Å for Sb", "note": "The lattice lengths are the unstrained crystal's, and the bare levels the strained film's.", "bare_work_function_eV": 4.66}, "fit": "7 cells of Sb₂Te(0001) on 9 of MgAl₂Se₄(0001), with [1-540] along [1-210], in 117.0 Å² and 189 atoms; the film is strained by +1.8% and +1.8% in the plane and −2.5% along its normal", "values": {"electron_barrier_eV": 1.15, "hole_barrier_eV": 0.81, "work_of_separation_J_per_m2": 0.2, "shortest_distance_across_A": 3.72, "interface_dipole_eV": 0.09}, "standard_errors": {"electron_barrier_eV": 0.11, "hole_barrier_eV": 0.11, "interface_dipole_eV": 0.05, "shortest_distance_across_A": 0.01}, "definitions": {"electron_barrier_eV": "The substrate's conduction edge less the Fermi level.", "hole_barrier_eV": "The Fermi level less the substrate's valence edge.", "work_of_separation_J_per_m2": "The energy to part the interface into two relaxed slabs, with the film still strained.", "shortest_distance_across_A": "The shortest distance between an atom of the substrate and one of the film.", "interface_dipole_eV": "How far joining raises the film's levels against the substrate's, from where a common vacuum level puts them.", "standard_errors": "Rough allowances for tied endings, a field in a slab, charge in r²SCAN's bands or a semimetal's gap on the k-mesh. They aren't statistical, and leave out the method's own error."}, "search": ["the learned potential PET-MAD, with D3's dispersion, relaxed 32 placings of 2 pairs of endings, and has a work of separation of 0.20 J/m² for this one", "MgAl₂Se₄ ends, before relaxing and in one cell of its face, in Se, Al at 1.1 Å", "Sb₂Te ends, before relaxing and in one cell of its face, in Te, Sb at 1.7 Å"], "other_endings": ["in the same DFT with Sb₂Te ending in Sb, Sb at 1.5 Å, which ranks 0.00 J/m² behind: electron barrier 0.92 eV, hole barrier 1.04 eV, dipole +0.19 eV and work of separation 0.20 J/m², with a bare work function of 4.54 eV for Sb₂Te and Sb–Se nearest across (its joined cell's furthest atom, of Sb, moved 0.06 Å)", "another pair of endings ties with the first, in this ranking or in the potential's alone, so its values could have come first"], "bonding": "shortest distance across 3.72 Å (Te–Se, the film's atom first); contacts within 1.17 times their covalent radii and 0.7 Å of both atoms' shortest: none", "structure": {"cell_A": [[11.622, 0.0, 0.0], [-5.811, 10.065, 0.0], [0.0, 0.0, 53.76]], "symbols": "Se Al Se Mg Se Al Se Se Al Se Mg Se Al Se Se Al Se Mg Se Al Se Se Al Se Mg Se Al Se Se Al Se Mg Se Al Se Se Al Se Mg Se Al Se Se Al Se Mg Se Al Se Se Al Se Mg Se Al Se Se Al Se Mg Se Al Se Se Al Se Mg Se Al Se Se Al Se Mg Se Al Se Se Al Se Mg Se Al Se Se Al Se Mg Se Al Se Se Al Se Mg Se Al Se Se Al Se Mg Se Al Se Se Al Se Mg Se Al Se Se Al Se Mg Se Al Se Se Al Se Mg Se Al Se Sb Sb Sb Sb Te Sb Te Sb Te Sb Sb Sb Sb Te Sb Te Sb Te Sb Sb Sb Sb Te Sb Te Sb Te Sb Sb Sb Sb Te Sb Te Sb Te Sb Sb Sb Sb Te Sb Te Sb Te Sb Sb Sb Sb Te Sb Te Sb Te Sb Sb Sb Sb Te Sb Te Sb Te", "substrate_atoms": 126, "positions_from_the_learned_potential_A": [[1.94, 1.1, 6.5], [0.0, 2.22, 7.56], [0.0, 2.24, 9.85], [1.94, 1.12, 11.28], [1.94, 3.36, 12.71], [-0.0, 0.0, 15.0], [1.94, 1.12, 16.05], [1.94, 3.36, 19.37], [1.94, 1.12, 20.42], [1.94, 1.12, 22.7], [0.0, 0.0, 24.14], [-0.0, 2.23, 25.58], [-0.01, 2.23, 27.87], [5.81, 10.05, 28.92], [0.0, 4.46, 6.5], [-1.93, 5.58, 7.56], [-1.94, 5.59, 9.85], [0.0, 4.47, 11.28], [-0.0, 6.71, 12.71], [-1.94, 3.36, 15.0], [0.0, 4.47, 16.05], [-0.0, 6.71, 19.37], [0.0, 4.47, 20.42], [0.0, 4.47, 22.7], [9.69, 3.36, 24.14], [-1.94, 5.59, 25.57], [-1.95, 5.59, 27.86], [9.68, 3.36, 28.93], [-1.93, 7.81, 6.5], [-3.87, 8.93, 7.56], [-3.87, 8.95, 9.85], [-1.94, 7.83, 11.28], [-1.94, 10.07, 12.71], [-3.87, 6.71, 15.0], [-1.94, 7.83, 16.05], [-1.94, 10.07, 19.37], [-1.94, 7.83, 20.42], [-1.94, 7.83, 22.7], [7.75, 6.71, 24.14], [-3.87, 8.94, 25.58], [-3.86, 8.95, 27.87], [7.74, 6.71, 28.92], [5.81, 1.1, 6.5], [3.88, 2.22, 7.56], [3.88, 2.24, 9.85], [5.81, 1.12, 11.28], [5.81, 3.36, 12.71], [3.87, 0.0, 15.0], [5.81, 1.12, 16.05], [5.81, 3.36, 19.37], [5.81, 1.12, 20.42], [5.81, 1.12, 22.7], [3.87, -0.0, 24.14], [3.87, 2.24, 25.58], [3.87, 2.24, 27.86], [3.89, 0.01, 28.92], [3.88, 4.46, 6.5], [1.94, 5.58, 7.56], [1.94, 5.59, 9.85], [3.87, 4.47, 11.28], [3.87, 6.71, 12.71], [1.94, 3.36, 15.0], [3.87, 4.47, 16.05], [3.87, 6.71, 19.37], [3.87, 4.47, 20.42], [3.87, 4.47, 22.7], [1.94, 3.36, 24.14], [1.93, 5.59, 25.56], [1.92, 5.58, 27.84], [1.92, 3.36, 28.91], [1.94, 7.81, 6.5], [0.0, 8.93, 7.56], [0.0, 8.95, 9.85], [1.94, 7.83, 11.28], [1.94, 10.07, 12.71], [0.0, 6.71, 15.0], [1.94, 7.83, 16.05], [1.94, 10.07, 19.37], [1.94, 7.83, 20.42], [1.94, 7.83, 22.7], [0.0, 6.71, 24.14], [-0.0, 8.95, 25.56], [0.0, 8.97, 27.84], [-0.0, 6.73, 28.87], [9.69, 1.1, 6.5], [7.75, 2.22, 7.56], [7.75, 2.24, 9.85], [9.69, 1.12, 11.28], [9.69, 3.36, 12.71], [7.75, 0.0, 15.0], [9.69, 1.12, 16.05], [9.69, 3.36, 19.37], [9.69, 1.12, 20.42], [9.69, 1.12, 22.7], [7.75, -0.0, 24.14], [7.75, 2.24, 25.58], [7.76, 2.24, 27.86], [1.96, 10.06, 28.88], [7.75, 4.46, 6.5], [5.81, 5.58, 7.56], [5.81, 5.59, 9.85], [7.75, 4.47, 11.28], [7.75, 6.71, 12.71], [5.81, 3.36, 15.0], [7.75, 4.47, 16.05], [7.75, 6.71, 19.37], [7.75, 4.47, 20.42], [7.75, 4.47, 22.7], [5.81, 3.36, 24.14], [5.82, 5.59, 25.57], [5.82, 5.58, 27.86], [5.82, 3.35, 28.93], [5.81, 7.81, 6.5], [3.88, 8.93, 7.56], [3.88, 8.95, 9.85], [5.81, 7.83, 11.28], [5.81, 10.07, 12.71], [3.87, 6.71, 15.0], [5.81, 7.83, 16.05], [5.81, 10.07, 19.37], [5.81, 7.83, 20.42], [5.81, 7.83, 22.7], [3.87, 6.71, 24.14], [3.88, 8.94, 25.56], [3.89, 8.93, 27.84], [3.86, 6.69, 28.88], [2.66, 5.56, 47.26], [1.0, 3.64, 45.78], [0.16, 6.03, 43.51], [2.65, 5.55, 42.03], [0.99, 3.64, 39.57], [0.16, 6.03, 37.92], [2.66, 5.56, 36.02], [1.0, 3.63, 34.12], [0.18, 5.99, 32.5], [-0.66, 8.43, 47.26], [-2.32, 6.52, 45.78], [-3.16, 8.91, 43.51], [-0.67, 8.43, 42.03], [-2.33, 6.51, 39.57], [-3.16, 8.91, 37.92], [-0.67, 8.43, 36.03], [-2.34, 6.51, 34.1], [-3.17, 8.9, 32.46], [-1.49, 4.12, 47.26], [8.47, 2.21, 45.78], [7.63, 4.59, 43.51], [-1.5, 4.12, 42.03], [8.46, 2.2, 39.57], [7.63, 4.6, 37.92], [-1.5, 4.11, 36.03], [8.47, 2.21, 34.09], [7.64, 4.6, 32.43], [1.83, 1.24, 47.26], [5.98, 9.4, 45.78], [-0.67, 1.72, 43.51], [1.82, 1.24, 42.03], [5.97, 9.39, 39.57], [-0.67, 1.72, 37.92], [1.82, 1.24, 36.07], [5.98, 9.4, 34.11], [-0.66, 1.73, 32.46], [6.81, 7.0, 47.26], [5.15, 5.08, 45.78], [4.31, 7.47, 43.51], [6.8, 6.99, 42.03], [5.14, 5.08, 39.57], [4.31, 7.47, 37.92], [6.81, 6.99, 36.03], [5.16, 5.07, 34.1], [4.34, 7.52, 32.49], [5.98, 2.68, 47.26], [4.32, 0.77, 45.78], [3.48, 3.15, 43.51], [5.97, 2.68, 42.03], [4.31, 0.76, 39.57], [3.48, 3.16, 37.92], [5.97, 2.69, 36.02], [4.31, 0.76, 34.11], [3.5, 3.16, 32.47], [3.49, 9.87, 47.26], [1.83, 7.96, 45.78], [6.8, 0.28, 43.51], [3.48, 9.87, 42.03], [1.82, 7.95, 39.57], [6.8, 0.28, 37.92], [3.48, 9.87, 36.03], [1.83, 7.96, 34.12], [6.76, 0.29, 32.48]], "relaxed_positions_A": [[1.94, 1.1, 6.5], [0.0, 2.22, 7.56], [0.0, 2.24, 9.85], [1.94, 1.12, 11.28], [1.94, 3.36, 12.71], [0.0, 0.0, 15.0], [1.94, 1.12, 16.05], [1.94, 3.36, 19.37], [1.94, 1.12, 20.42], [1.94, 1.12, 22.7], [0.0, 0.0, 24.14], [-0.0, 2.23, 25.58], [-0.01, 2.23, 27.87], [5.82, 10.05, 28.92], [0.0, 4.46, 6.5], [-1.93, 5.58, 7.56], [-1.94, 5.59, 9.85], [0.0, 4.47, 11.28], [0.0, 6.71, 12.71], [-1.94, 3.36, 15.0], [0.0, 4.47, 16.05], [0.0, 6.71, 19.37], [0.0, 4.47, 20.42], [0.0, 4.47, 22.7], [9.69, 3.36, 24.14], [-1.94, 5.59, 25.57], [-1.95, 5.59, 27.86], [9.68, 3.36, 28.93], [-1.93, 7.81, 6.5], [-3.87, 8.93, 7.56], [-3.87, 8.95, 9.85], [-1.94, 7.83, 11.28], [-1.94, 10.07, 12.71], [-3.87, 6.71, 15.0], [-1.94, 7.83, 16.05], [-1.94, 10.07, 19.37], [-1.94, 7.83, 20.42], [-1.94, 7.83, 22.7], [7.75, 6.71, 24.14], [-3.87, 8.95, 25.58], [-3.86, 8.95, 27.87], [7.74, 6.71, 28.93], [5.81, 1.1, 6.5], [3.88, 2.22, 7.56], [3.88, 2.24, 9.85], [5.81, 1.12, 11.28], [5.81, 3.36, 12.71], [3.87, 0.0, 15.0], [5.81, 1.12, 16.05], [5.81, 3.36, 19.37], [5.81, 1.12, 20.42], [5.81, 1.12, 22.7], [3.87, 0.0, 24.14], [3.87, 2.24, 25.58], [3.87, 2.24, 27.86], [3.89, 0.01, 28.92], [3.88, 4.46, 6.5], [1.94, 5.58, 7.56], [1.94, 5.59, 9.85], [3.87, 4.47, 11.28], [3.87, 6.71, 12.71], [1.94, 3.36, 15.0], [3.87, 4.47, 16.05], [3.87, 6.71, 19.37], [3.87, 4.47, 20.42], [3.87, 4.47, 22.7], [1.94, 3.36, 24.14], [1.93, 5.59, 25.55], [1.92, 5.58, 27.84], [1.92, 3.36, 28.91], [1.94, 7.81, 6.5], [0.0, 8.93, 7.56], [0.0, 8.95, 9.85], [1.94, 7.83, 11.28], [1.94, 10.07, 12.71], [0.0, 6.71, 15.0], [1.94, 7.83, 16.05], [1.94, 10.07, 19.37], [1.94, 7.83, 20.42], [1.94, 7.83, 22.7], [0.0, 6.71, 24.14], [0.0, 8.95, 25.56], [0.0, 8.96, 27.84], [-0.0, 6.73, 28.87], [9.69, 1.1, 6.5], [7.75, 2.22, 7.56], [7.75, 2.24, 9.85], [9.69, 1.12, 11.28], [9.69, 3.36, 12.71], [7.75, 0.0, 15.0], [9.69, 1.12, 16.05], [9.69, 3.36, 19.37], [9.69, 1.12, 20.42], [9.69, 1.12, 22.7], [7.75, 0.0, 24.14], [7.75, 2.24, 25.58], [7.75, 2.24, 27.86], [1.96, 10.06, 28.89], [7.75, 4.46, 6.5], [5.81, 5.58, 7.56], [5.81, 5.59, 9.85], [7.75, 4.47, 11.28], [7.75, 6.71, 12.71], [5.81, 3.36, 15.0], [7.75, 4.47, 16.05], [7.75, 6.71, 19.37], [7.75, 4.47, 20.42], [7.75, 4.47, 22.7], [5.81, 3.36, 24.14], [5.81, 5.59, 25.57], [5.82, 5.58, 27.86], [5.81, 3.35, 28.93], [5.81, 7.81, 6.5], [3.88, 8.93, 7.56], [3.88, 8.95, 9.85], [5.81, 7.83, 11.28], [5.81, 10.07, 12.71], [3.87, 6.71, 15.0], [5.81, 7.83, 16.05], [5.81, 10.07, 19.37], [5.81, 7.83, 20.42], [5.81, 7.83, 22.7], [3.87, 6.71, 24.14], [3.88, 8.94, 25.56], [3.89, 8.93, 27.84], [3.86, 6.69, 28.88], [2.67, 5.56, 47.32], [1.01, 3.65, 45.85], [0.17, 6.03, 43.58], [2.66, 5.56, 42.1], [1.0, 3.64, 39.64], [0.17, 6.04, 37.99], [2.66, 5.56, 36.05], [1.0, 3.64, 34.13], [0.18, 5.99, 32.52], [-0.65, 8.44, 47.32], [-2.31, 6.52, 45.85], [-3.15, 8.91, 43.58], [-0.66, 8.43, 42.1], [-2.32, 6.52, 39.64], [-3.15, 8.91, 37.99], [-0.67, 8.42, 36.06], [-2.33, 6.51, 34.12], [-3.17, 8.9, 32.48], [-1.48, 4.12, 47.32], [8.48, 2.21, 45.85], [7.64, 4.6, 43.58], [-1.49, 4.12, 42.1], [8.47, 2.2, 39.64], [7.64, 4.6, 37.99], [-1.5, 4.11, 36.05], [8.47, 2.22, 34.11], [7.64, 4.59, 32.46], [1.84, 1.25, 47.32], [5.99, 9.4, 45.85], [-0.66, 1.72, 43.58], [1.83, 1.24, 42.1], [5.98, 9.39, 39.64], [-0.66, 1.72, 37.99], [1.82, 1.24, 36.1], [5.98, 9.4, 34.13], [-0.67, 1.72, 32.48], [6.82, 7.0, 47.32], [5.16, 5.09, 45.85], [4.32, 7.47, 43.58], [6.81, 7.0, 42.1], [5.15, 5.08, 39.64], [4.32, 7.48, 37.99], [6.81, 6.99, 36.06], [5.16, 5.08, 34.12], [4.33, 7.51, 32.51], [5.99, 2.69, 47.32], [4.33, 0.77, 45.85], [3.49, 3.16, 43.58], [5.98, 2.68, 42.1], [4.32, 0.77, 39.64], [3.49, 3.16, 37.99], [5.97, 2.69, 36.05], [4.31, 0.77, 34.13], [3.5, 3.15, 32.48], [3.5, 9.88, 47.32], [1.84, 7.96, 45.85], [6.81, 0.28, 43.58], [3.49, 9.87, 42.1], [1.83, 7.96, 39.64], [6.81, 0.29, 37.99], [3.48, 9.87, 36.06], [1.83, 7.96, 34.15], [6.76, 0.28, 32.5]], "largest_force_eV_per_A": 0.023}, "notes_on_the_results": {"warnings": ["Sb₂Te has few states at its Fermi level, which its faces, strain or doping can therefore move, and it's calculated without spin–orbit coupling."]}, "run_times": ["structure search with the learned potential PET-MAD and D3 (189 atoms): 184 s on 16 vCPUs (Intel Xeon).", "r²SCAN+rVV10 potentials and edges of a bulk crystal in our DFT code (7 atoms): 10 s on 16 vCPUs (AMD EPYC).", "HSE06 band edges of a bulk crystal in our DFT code (7 atoms): 10 s on 16 vCPUs (AMD EPYC).", "r²SCAN+rVV10 relaxation of a slab in our DFT code, 5 runs (63 to 189 atoms): 51 to 628 s each on 16 vCPUs (AMD EPYC, Intel Xeon).", "r²SCAN+rVV10 single point of a slab in our DFT code, 3 runs (126 to 189 atoms): 136 to 1,144 s each on 60 vCPUs (AMD EPYC, Intel Xeon).", "r²SCAN+rVV10 single point of a slab in our DFT code, 2 runs (63 atoms): 201 to 226 s each on 16 vCPUs (Intel Xeon)."]}